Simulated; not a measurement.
{"property": "how strain changes a point defect's energies", "host": "monoclinic ZrO2", "formula": "ZrO2", "defect": "Cl on a site of O paired with an interstitial O", "symbol": "Cl_O–O_i", "method": "Plane-wave PAW DFT, in a supercell of 144 sites with one k-point away from Γ, Gaussian smearing of 0.01 eV and no symmetry, at 0 K and without vibrations, dispersion or spin–orbit coupling. Each charge starts from its own lowest site, structure and spin, which a search of many sites, rebonded shapes and random moves had found in r²SCAN and HSE06, without strain and with an older build. HSE06 relaxed the atoms to 0.005 eV/Å without strain, and to 0.01 at each strain of the series. DD-r²SCAN and r²SCAN each moved the atoms again, without strain. Each method has its own lattice and elastic constants, and its cutoff's middle is 510 eV in HSE06, 570 eV in DD-r²SCAN and 570 eV in r²SCAN. DD-r²SCAN is a dielectric-dependent global hybrid on r²SCAN, whose 20.6% of exact exchange is the inverse of r²SCAN's optical permittivity. Each relaxed cell was searched for lower electronic states, with an open shell's net spin held. A strained one starts from the unstrained structure and magnetic order, so another form may come lower under strain. Dipoles come from the stress less the perfect supercell's, averaged over the defect's own symmetry. Charged formation energies have Kumagai and Oba's correction, with r²SCAN's static permittivity and its slope in the strain. Their dipoles take the band edge's own slope, in place of the program's estimated offset.", "known_error": "Against measurements, and as a share of their mean size, HSE06 missed the volumes of 12 dopants in Si, Ge, GaAs and diamond by 20% on average, the pressure shifts of 16 levels in Si, Ge, GaAs and InP by 19%, and the traceless dipoles of 6 defects in Si and diamond by 26%, with every clear sign right. Most of those levels' shifts are largely the band's own. No other host was checked, and so no oxide or nitride.", "definitions": "Strain and stress are positive in tension. The conventional cell's a lies along x and its b in the plane of x and y, and tensors are listed as xx, yy, zz, yz, xz and xy. The elastic dipole is minus the formation energy's slope in the strain, with the atoms' chemical potentials fixed. The relaxation volume is that energy's slope in the pressure, where 1 Å³ is 6.24 meV/GPa. It's the crystal's change of volume at a fixed number of sites. An atom's listed neighbours are only its nearest, and may leave out bonds that are over about a tenth longer. A charged defect's values depend on where its electrons go, and have the Fermi level tied to the valence band's top unless they name the conduction band. Where a strain splits either edge, dipoles and slopes take its mean, while the series takes the highest valence state and the lowest conduction one. Under biaxial strain the crystal is a film on the named plane with a free face, and under uniaxial stress a bar along the named direction with free sides, both by linear elasticity. The values hold only for the printed form and its copies under the host's symmetry. Any form on an unlike site or along an unlike bond wasn't strained, though it can lie close in energy and have slopes of the other sign.", "notes": ["By the search it can also take the charge +3 and +5, at which it wasn't strained.", "All the methods share a supercell and k-point that needn't have the host's symmetry. Where an unpaired electron has nearly equal orbitals to choose from, that can pick one or turn the dipole."], "host_crystal": {"space_group": "P2_1/c", "a_b_c_Å": {"HSE06": [5.15, 5.197, 5.323], "DD-r²SCAN": [5.135, 5.199, 5.305], "r²SCAN": [5.153, 5.225, 5.33]}, "β_in_HSE06_degrees": 99.6, "volume_per_atom_Å3": {"HSE06": 11.71, "DD-r²SCAN": 11.65, "r²SCAN": 11.8}, "bulk_modulus_GPa": {"HSE06": 203, "DD-r²SCAN": 185, "r²SCAN": 176}, "elastic_constants_in_HSE06_GPa": {"C11": 344, "C12": 177, "C13": 107, "C15": 45, "C22": 393, "C23": 170, "C25": -6, "C33": 293, "C35": 1, "C44": 87, "C46": -10, "C55": 92, "C66": 130}, "band_gap_eV": {"HSE06": 5.3, "DD-r²SCAN": 6.02, "r²SCAN": 4.15}, "gap_under_pressure_meV_per_GPa": {"HSE06": -3.6, "DD-r²SCAN": 1.9, "r²SCAN": 0.8}, "dipole_to_add_per_unit_charge_for_the_conduction_band_in_HSE06_eV": [0.1, 3.7, -3.5, 0.0, -2.1, 0.0]}, "states": [{"charge": 1, "net_spin_μB": 0, "structure_in_HSE06": {"point_group_within_0.1_Å": "1", "in_words": "One Cl has 2 Zr at 2.44 to 2.46 Å, 8 O at 2.57 to 2.88 Å, 1 Zr at 2.68 Å and 1 Zr at 2.95 Å, and lies 0.94 Å from a site of O, which in the perfect crystal has 3 neighbours at a mean 2.08 Å. One O lies between the sites, with 1 O at 1.45 Å and 2 Zr at 2.12 to 2.25 Å. The host's other largest moves are O by 0.49 Å, O by 0.40 Å, O by 0.32 Å and Zr by 0.31 Å.", "nearest_atoms_Å": ["O 0.27 -0.78 -1.18", "Cl -0.27 0.72 1.18", "O 0.71 -0.22 -2.45", "Zr -0.79 1.05 -1.42", "Zr 2.22 -1.68 -1.85", "Zr 2.03 1.48 0.77", "Zr -1.33 -1.48 1.28", "O 0.76 3.07 1.41", "O -0.58 -0.84 3.31", "O -2.28 -0.20 -0.42", "O -1.84 2.52 -0.26", "O -2.28 2.39 2.39", "O -2.81 -0.17 2.20", "O 1.00 2.02 -1.03", "Zr -1.60 0.88 3.81"]}, "Bader_charges_and_volumes_in_HSE06": "Cl -0.69 e and 17.6 Å³; O -0.71 e and 10.9 Å³; the perfect host's O -1.36 e and 12.7 Å³; the perfect host's Zr +2.73 e and 9.8 Å³", "elastic_dipole_eV": {"HSE06": [9.1, 20.7, 5.3, -0.6, 2.6, 5.7], "DD-r²SCAN": [8.0, 20.2, 3.4, -0.4, 3.1, 5.7], "r²SCAN": [8.1, 19.5, 3.7, -0.2, 2.8, 5.5]}, "relaxation_volume_Å3": {"HSE06": 6.6, "DD-r²SCAN": 4.0, "r²SCAN": 4.6}, "relaxation_volume_with_the_Fermi_level_at_the_conduction_band_Å3": {"HSE06": 6.0, "DD-r²SCAN": 4.3, "r²SCAN": 4.7}, "slopes_of_the_formation_energy": {"meV_per_%_of_biaxial_strain": {"(0 0 1)": {"HSE06": -237, "DD-r²SCAN": -238, "r²SCAN": -229}}, "meV_per_%_of_strain_under_uniaxial_stress": {"[1 0 0]": {"HSE06": 12, "DD-r²SCAN": 27, "r²SCAN": 19}}}}, {"charge": -1, "net_spin_μB": 0, "structure_in_HSE06": {"point_group_within_0.1_Å": "1", "in_words": "One Cl lies between the sites, with 2 Zr at 2.46 to 2.48 Å, 8 O at 2.51 to 2.94 Å and 2 Zr at 2.71 to 2.84 Å. One O lies between the sites, with 3 Zr at 2.10 to 2.19 Å and 1 O at 2.38 Å. A site of O, which in the perfect crystal has 3 neighbours at a mean 2.08 Å, is empty, with 2 Zr at 2.08 to 2.14 Å and 1 Zr at 2.33 Å from its middle. The host's other largest moves are O by 0.73 Å, O by 0.40 Å, Zr by 0.39 Å and O by 0.38 Å.", "nearest_atoms_Å": ["O -0.25 -0.95 0.93", "Cl 0.32 0.81 -0.93", "Zr 0.62 0.71 1.89", "Zr 1.10 -1.51 -0.70", "Zr -1.90 -1.60 2.19", "Zr -2.02 1.36 -0.34", "O -0.73 -0.18 3.12", "O -0.83 3.04 -0.96", "O 2.28 -0.29 0.91", "O 0.51 -0.94 -2.85", "O 2.31 2.32 -1.98", "Zr 1.56 0.78 -3.35", "O 1.82 2.41 0.69", "O 2.74 -0.28 -1.72", "O -0.17 1.91 -3.62"]}, "Bader_charges_and_volumes_in_HSE06": "Cl -0.69 e and 16.8 Å³; O -1.33 e and 12.0 Å³", "elastic_dipole_eV": {"HSE06": [11.3, 13.7, 8.2, 1.3, 6.1, -5.3], "DD-r²SCAN": [12.6, 12.6, 11.4, 1.0, 6.4, -5.6], "r²SCAN": [12.3, 12.4, 11.1, 0.9, 6.1, -5.4]}, "relaxation_volume_Å3": {"HSE06": 7.1, "DD-r²SCAN": 8.7, "r²SCAN": 9.1}, "relaxation_volume_with_the_Fermi_level_at_the_conduction_band_Å3": {"HSE06": 7.7, "DD-r²SCAN": 8.4, "r²SCAN": 8.9}, "slopes_of_the_formation_energy": {"meV_per_%_of_biaxial_strain": {"(0 0 1)": {"HSE06": -147, "DD-r²SCAN": -114, "r²SCAN": -112}}, "meV_per_%_of_strain_under_uniaxial_stress": {"[1 0 0]": {"HSE06": -16, "DD-r²SCAN": -32, "r²SCAN": -31}}}}, {"charge": -2, "net_spin_μB": 1, "structure_in_HSE06": {"point_group_within_0.04_Å": "1", "in_words": "One Cl lies between the sites, with 2 Zr at 2.45 to 2.48 Å, 9 O at 2.52 to 2.99 Å and 2 Zr at 2.78 to 2.79 Å. One O lies between the sites, with 3 Zr at 2.09 to 2.19 Å and 1 O at 2.37 Å. A site of O, which in the perfect crystal has 3 neighbours at a mean 2.08 Å, is empty, with 2 Zr at 2.07 to 2.15 Å and 1 Zr at 2.41 Å from its middle. The host's other largest moves are O by 0.78 Å, Zr by 0.41 Å, O by 0.39 Å and O by 0.37 Å. The largest moments, in μB, are 0.43 on Zr.", "nearest_atoms_Å": ["O -0.18 -0.98 0.97", "Cl 0.26 0.81 -0.94", "Zr 0.60 0.75 1.83", "Zr 1.11 -1.48 -0.73", "Zr -1.89 -1.56 2.14", "O -0.76 -0.10 3.09", "Zr -2.06 1.49 -0.37", "O -1.06 1.99 1.41", "O -0.77 3.10 -1.05", "O 2.29 -0.25 0.86", "O 0.50 -0.90 -2.89", "O 2.30 2.35 -2.02", "Zr 1.56 0.81 -3.39", "O 1.81 2.45 0.64", "O 2.73 -0.25 -1.76", "O -0.16 1.93 -3.67"]}, "Bader_charges_and_volumes_in_HSE06": "Cl -0.70 e and 17.1 Å³; O -1.33 e and 11.9 Å³", "elastic_dipole_eV": {"HSE06": [15.1, 14.9, 8.9, 0.7, 4.5, -3.2], "DD-r²SCAN": [17.2, 13.6, 13.8, 0.4, 4.6, -3.2], "r²SCAN": [16.6, 13.4, 12.7, 0.5, 4.4, -3.7]}, "relaxation_volume_Å3": {"HSE06": 8.9, "DD-r²SCAN": 12.1, "r²SCAN": 12.0}, "relaxation_volume_with_the_Fermi_level_at_the_conduction_band_Å3": {"HSE06": 10.1, "DD-r²SCAN": 11.5, "r²SCAN": 11.7}, "slopes_of_the_formation_energy": {"meV_per_%_of_biaxial_strain": {"(0 0 1)": {"HSE06": -197, "DD-r²SCAN": -151, "r²SCAN": -155}}, "meV_per_%_of_strain_under_uniaxial_stress": {"[1 0 0]": {"HSE06": -57, "DD-r²SCAN": -82, "r²SCAN": -78}}}}], "levels": [{"transition": "(+1/-1)", "above_the_valence_band_eV": {"HSE06": 2.14, "DD-r²SCAN": 2.45, "r²SCAN": 1.34}, "growth_of_its_distance_from_the_valence_band_meV_per_GPa": {"HSE06": 2, "DD-r²SCAN": 15, "r²SCAN": 14}, "growth_of_its_distance_from_the_conduction_band_meV_per_GPa": {"HSE06": -5, "DD-r²SCAN": -13, "r²SCAN": -13}}, {"transition": "(-1/-2)", "notes": ["In r²SCAN it lies outside the gap."], "above_the_valence_band_eV": {"HSE06": 5.14, "DD-r²SCAN": 5.58, "r²SCAN": 4.28}, "growth_of_its_distance_from_the_valence_band_meV_per_GPa": {"HSE06": 11, "DD-r²SCAN": 21, "r²SCAN": 18}, "growth_of_its_distance_from_the_conduction_band_meV_per_GPa": {"HSE06": -15, "DD-r²SCAN": -19, "r²SCAN": -17}}], "agreement_of_the_methods": "Each of the defect's volumes and slopes has 3 methods. Of the 16 that aren't close to zero, they agree on every sign, and their range is a median 27% of the largest size. They agree on the order of the charges' volumes.", "series_in_HSE06": {"hydrostatic_pressure": {"volume_change_%": [-1.5, 0.0, 1.5], "pressure_GPa": [2.91, 0.0, -3.05], "band_gap_eV": [5.294, 5.296, 5.311], "charge_+1": {"change_in_formation_energy_meV": [110, 0, -144], "the_same_at_the_conduction_band_meV": [107, 0, -129], "mean_distance_from_Cl_to_its_3_nearest_Zr_Å": [2.523, 2.525, 2.527], "mean_distance_from_O_to_its_1_nearest_O_Å": [1.449, 1.45, 1.45]}, "charge_-1": {"change_in_formation_energy_meV": [153, 0, -124], "mean_distance_from_Cl_to_its_3_nearest_Zr_Å": [2.539, 2.551, 2.566], "mean_distance_from_O_to_its_3_nearest_Zr_Å": [2.147, 2.156, 2.163]}, "charge_-2": {"change_in_formation_energy_meV": [196, 0, -153], "mean_distance_from_Cl_to_its_2_nearest_Zr_Å": [2.455, 2.466, 2.477], "mean_distance_from_O_to_its_3_nearest_Zr_Å": [2.137, 2.143, 2.148]}, "(+1/-1)_above_the_valence_band_eV": [2.162, 2.14, 2.149], "(-1/-2)_above_the_valence_band_eV": [5.187, 5.143, 5.114]}, "biaxial_strain_on_(0 0 1)": {"strain_%": [-2.0, -1.0, 0.0, 1.0, 2.0], "stress_GPa": [-8.19, -4.09, 0.0, 3.97, 7.74], "volume_change_per_unit_strain": 1.05, "band_gap_eV": [5.553, 5.396, 5.296, 5.226, 5.17], "rise_of_the_valence_top_beyond_its_mean_slope_meV": [-42, -12, 0, -10, -36], "charge_+1": {"change_in_formation_energy_meV": [525, 244, 0, -232, -458], "the_same_at_the_conduction_band_meV": [782, 343, 0, -302, -585], "mean_distance_from_Cl_to_its_3_nearest_Zr_Å": [2.501, 2.513, 2.525, 2.538, 2.55], "mean_distance_from_O_to_its_1_nearest_O_Å": [1.452, 1.451, 1.45, 1.449, 1.447]}, "charge_-1": {"change_in_formation_energy_meV": [396, 170, 0, -132, -241], "mean_distance_from_Cl_to_its_3_nearest_Zr_Å": [2.52, 2.536, 2.551, 2.566, 2.582], "mean_distance_from_O_to_its_3_nearest_Zr_Å": [2.16, 2.157, 2.156, 2.157, 2.157]}, "charge_-2": {"change_in_formation_energy_meV": [531, 229, 0, -175, -316], "mean_distance_from_Cl_to_its_2_nearest_Zr_Å": [2.434, 2.449, 2.466, 2.484, 2.502], "mean_distance_from_O_to_its_3_nearest_Zr_Å": [2.139, 2.141, 2.143, 2.144, 2.145]}, "(+1/-1)_above_the_valence_band_eV": [2.075, 2.103, 2.14, 2.19, 2.249], "(-1/-2)_above_the_valence_band_eV": [5.278, 5.203, 5.143, 5.1, 5.069]}, "uniaxial_stress_along_[1 0 0]": {"strain_%": [-1.0, 0.0, 1.0], "stress_GPa": [-2.3, 0.0, 2.43], "volume_change_per_unit_strain": 0.47, "band_gap_eV": [5.296, 5.296, 5.285], "charge_+1": {"change_in_formation_energy_meV": [-14, 0, 7], "the_same_at_the_conduction_band_meV": [-14, 0, -4], "mean_distance_from_Cl_to_its_3_nearest_Zr_Å": [2.525, 2.525, 2.527], "mean_distance_from_O_to_its_1_nearest_O_Å": [1.449, 1.45, 1.45]}, "charge_-1": {"change_in_formation_energy_meV": [20, 0, -13], "mean_distance_from_Cl_to_its_3_nearest_Zr_Å": [2.545, 2.551, 2.558], "mean_distance_from_O_to_its_3_nearest_Zr_Å": [2.15, 2.156, 2.163]}, "charge_-2": {"change_in_formation_energy_meV": [62, 0, -52], "mean_distance_from_Cl_to_its_2_nearest_Zr_Å": [2.459, 2.466, 2.474], "mean_distance_from_O_to_its_3_nearest_Zr_Å": [2.139, 2.143, 2.146]}, "(+1/-1)_above_the_valence_band_eV": [2.157, 2.14, 2.13], "(-1/-2)_above_the_valence_band_eV": [5.185, 5.143, 5.104]}}, "run_times": ["HSE06 relaxation and search for lower states of the perfect supercell, in the DFT code (144 atoms): 37 s on one H200.", "HSE06 relaxation and search for lower states, in the DFT code, 3 runs (145 atoms): 1,077 to 1,790 s each on 16 vCPUs (AMD EPYC 9755, Intel Xeon).", "HSE06 relaxations and searches for lower states under strain of the perfect supercell, in the DFT code, 2 runs (144 atoms): 54 to 107 s each on one H100.", "HSE06 relaxations and searches for lower states under strain of the perfect supercell, in the DFT code (144 atoms): 51 s on one H200.", "HSE06 relaxations and searches for lower states under strain, in the DFT code, 3 runs (145 atoms): 7,083 to 20,057 s each on 16 vCPUs (AMD EPYC, Intel Xeon).", "DD-r²SCAN relaxation and search for lower states of the perfect supercell, in the DFT code (144 atoms): 49 s on one H200.", "DD-r²SCAN relaxation and search for lower states, in the DFT code, 3 runs (145 atoms): 46 to 73 s each on one H100.", "r²SCAN relaxation and search for lower states of the perfect supercell, in the DFT code (144 atoms): 147 s on 8 vCPUs (AMD EPYC).", "r²SCAN relaxation and search for lower states, in the DFT code, 3 runs (145 atoms): 384 to 934 s each on 8 vCPUs (Intel Xeon)."]}